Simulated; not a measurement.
{"property": "nucleation of a metal on a surface: a small cluster, flat against heaped", "metal": "Mo", "atoms": 2, "substrate": "bare cubic TaN(100), distorted", "series": ["Mo clusters on bare cubic TaN(100), distorted, by the number of atoms", "Clusters of 2 atoms on bare cubic TaN(100), distorted, by the metal", "Clusters of 2 Mo atoms, by the substrate"], "slab": "The slab was cut from the bulk crystal, with 3 atomic layers. The lowest is held at the bulk's places. Its cell has 96 atoms. Real cubic TaN has vacancies. This perfect, thin slab distorts, which in r²SCAN+rVV10 lifts one top N in four and lowers the energy by about 0.17 eV for each top Ta. That pattern is this cell's, not a measured one, and another functional or an adsorbate can change it. ", "method": "Plane-wave PAW DFT, with a dipole correction, a 3×3 k-mesh and 0.15 eV of Gaussian smearing, from which the energies are extrapolated to none. PBEsol (cutoff 510 eV) chose the structures. r²SCAN+rVV10 (510 eV) and RPBE (510 eV) relaxed those again wherever they give a value, with no wider search. All are on r²SCAN+rVV10's lattice. In the DFT code each final energy had a search for lower electronic states with collinear spins, which doesn't try every magnetic order. There is no spin–orbit, zero-point or thermal term, and no vibrations were calculated. The free atom is in each method's lowest state, which needn't be the real atom's.", "search": "The learned potentials PET-MAD-S v1.6.0 and PET-OMat-S v1.0.0 (with D3) and a third one relaxed 350 random, grown and altered starts, and any that split or came within 4.3 Å of its periodic image was dropped. PBEsol at 450 eV on a 2×2 k-mesh shifted off Γ began to relax 12 of their low structures, and went on with 5, of which 3 had the full settings. A potential also chose some of the relaxations' steps, but every structure here ends on DFT's own forces (at most 0.06 eV/Å, or 0.08 in the other relaxed methods).", "definitions": "A cluster is heaped if an atom sits on top of others, or stands over 1.2 Å above one and clearly further from the slab, so an upright one counts. Any other is called flat, and can be tilted, puckered or even three-dimensional. Either may be a saddle. One under which a bond of the slab has parted counts apart, as reacted. Reactions, alloying and defects weren't searched for. But for their difference, the energies are of the lower of flat and heaped, and a positive binding is a gain.", "known_errors": "This method missed our own marks against measurements. In r²SCAN+rVV10, dimers' binding on metals had a median error of 47% (0.09 eV; always guessing the measured median gives 34%), too strong in 6 of 14, with the right sign in 10 of 11 changes over 0.1 eV. Lone atoms' binding, nearly all on metals, had a median error of 26% (0.53 eV; always guessing the measured median gives 15%), too strong in 21 of 26, with the right sign in 48 of 62 changes over 0.1 eV. Whether the flat cluster of six is the lower gave the observed wetting in 50 of 59 pairs, and wrongly said 'wets' in 9 and 'does not wet' in 0, while guessing that metals alone are wetted gets 50. No nitride, silica or passivated face was among these. A search of twice the effort from another seed, on 25 random pairs of this sort, ended over 0.1 eV lower for 8 of 129 structures and as much higher for 1 (by at most 1.2 eV, or 11% of that one's binding against free atoms). It found 6 forms that the first hadn't, and missed 3. With a denser mesh (and a metal one layer thicker) or a wider sheet, the binding per atom of 12 clusters of four against free atoms moved by at most 0.09 eV (2%). Heaped less flat moved by at most 0.11 eV (10% of its mean size), but for one case whose new search missed the lowest heap, by 2.0 eV.", "doubts": ["Some of these results are doubtful; see the notes after them."], "energies_eV": {"binding per atom, against lone adatoms": {"PBEsol": 0.89, "r²SCAN+rVV10": 0.73, "RPBE": 0.74}, "binding of the last atom, against a lone adatom": {"PBEsol": 1.78, "r²SCAN+rVV10": 1.46, "RPBE": 1.47}, "energy per atom over the bulk metal": {"PBEsol": 2.33, "r²SCAN+rVV10": 2.43, "RPBE": 2.31}, "binding per atom, against free atoms": {"PBEsol": 4.79, "r²SCAN+rVV10": 3.56, "RPBE": 3.34}}, "agreement_on_the_sign": {"binding per atom, against lone adatoms": "all 3 methods agree"}, "forms_not_found": {"heaped": "Of the heaped structures that PBEsol followed, 1 became flat."}, "reacted_over_the_lowest_intact_in_PBEsol_eV": -0.27, "structures_in_PBEsol": {"surface_cell_ang": [[12.41, 0.0], [0.0, 12.41]], "flat": {"shape": "a line", "raised_atoms": 0, "distances_between_neighbours_ang": [2.28], "each_atom's_nearest_in_the_slab_ang": ["N 1.97", "N 1.98"], "heights_over_the_clean_slab's_highest_atom_but_H_ang": [1.54, 1.54], "largest_move_of_a_slab_atom_but_H_ang": 0.2, "bader_charge_e": 0.14, "atoms'_Hirshfeld_moments_muB": [0.0, 0.0], "moment_of_the_cell_muB": 0.0, "work_function_eV": 3.42, "binding_within_the_cluster_lifted_off_and_frozen_eV": 3.52, "binding_of_that_frozen_cluster_to_the_slab_eV": 6.06, "distance_to_its_periodic_image_ang": 10.1, "atoms_from_its_middle_ang": ["Mo 0.01 -1.14 0.00", "Mo -0.01 1.14 0.00"], "nearest_slab_atoms_ang": ["N 0.03 -1.53 -1.94", "N -0.03 1.54 -1.93", "Ta -1.75 -0.01 -1.79", "Ta 1.75 0.02 -1.79", "Ta -1.68 -3.06 -1.89", "Ta 1.68 3.07 -1.89", "Ta 1.65 -3.18 -1.90", "Ta -1.65 3.19 -1.90"]}, "reacted": {"shape": "a line", "distances_between_neighbours_ang": [2.35], "each_atom's_nearest_in_the_slab_ang": ["N 1.96", "N 1.93"], "heights_over_the_clean_slab's_highest_atom_but_H_ang": [1.52, 1.51], "slab_bonds_parted": {"N–Ta": 3}, "largest_move_of_a_slab_atom_but_H_ang": 1.72, "bader_charge_e": 0.15, "atoms'_Hirshfeld_moments_muB": [0.0, 0.0], "moment_of_the_cell_muB": 0.0, "work_function_eV": 3.55, "distance_to_its_periodic_image_ang": 10.1, "atoms_from_its_middle_ang": ["Mo 1.16 0.16 0.01", "Mo -1.16 -0.16 -0.01"], "nearest_slab_atoms_ang": ["N -3.06 -0.08 -0.37", "N 1.39 -0.13 -1.92", "Ta -0.22 -1.73 -1.83", "Ta -0.23 1.58 -1.81", "Ta 2.94 1.52 -1.84", "Ta -3.28 -1.57 -1.75", "Ta -3.27 1.37 -1.72", "Ta 2.94 -1.77 -1.86"]}}, "lone_adatom": {"binding_against_the_free_atom_eV": {"PBEsol": 3.9, "r²SCAN+rVV10": 2.83, "RPBE": 2.61}, "in_PBEsol": {"each_atom's_nearest_in_the_slab_ang": ["N 1.95"], "heights_over_the_clean_slab's_highest_atom_but_H_ang": [1.45], "largest_move_of_a_slab_atom_but_H_ang": 0.28, "bader_charge_e": -0.07, "atoms'_Hirshfeld_moments_muB": [0.0], "moment_of_the_cell_muB": 0.0, "work_function_eV": 3.32}}, "free_atom's_unpaired_electrons": {"PBEsol": 6.0, "r²SCAN+rVV10": 6.0, "RPBE": 6.0}, "bulk_metal_cohesive_energy_eV": {"PBEsol": 7.12, "r²SCAN+rVV10": 5.99, "RPBE": 5.65}, "clean_slab_in_PBEsol": {"work_function_eV": 3.39}, "notes_on_the_results": {"doubts": ["With 1 and 2 Mo a reacted structure lies lower in PBEsol, so the intact ones that the energies use are only metastable.", "The program questioned the state or energy of the flat cluster in r²SCAN+rVV10 (unconfirmed_state).", "The clean slab is magnetic in r²SCAN+rVV10, which may be an artefact, and the energies there include whatever of that magnetism the metal quenches."]}, "run_times": ["relaxations with a learned potential, and not DFT, 5 runs (97 to 98 atoms): 1 to 21 s each on one shared H100.", "search for a cluster's structures on the learned potential PET-MAD-S v1.6.0, 2 runs (97 to 98 atoms): 200 to 779 s each on 8 vCPUs (AMD EPYC).", "search for a cluster's structures on the learned potential PET-OMat-S v1.0.0, 2 runs (97 to 98 atoms): 312 to 651 s each on 8 vCPUs (AMD EPYC).", "PBEsol points of a first look at a cluster, in the DFT code, 7 runs (97 to 98 atoms): 202 to 339 s each on 16 vCPUs (AMD EPYC).", "PBEsol points of a first look at a cluster (first steps chosen on PET-MAD-S v1.6.0, corrected to them), in the DFT code, 7 runs (97 to 98 atoms): 212 to 337 s each on 16 vCPUs (AMD EPYC).", "PBEsol points of a first look at a cluster (first steps chosen on PET-OMat-S v1.0.0, corrected to them), in the DFT code, 9 runs (97 to 98 atoms): 213 to 364 s each on 16 vCPUs (AMD EPYC).", "PBEsol points that relax a cluster (first steps chosen on PET-MAD-S v1.6.0, corrected to them), in the DFT code, 4 runs (97 to 98 atoms): 224 to 371 s each on 8 vCPUs (AMD EPYC).", "PBEsol points that relax a cluster, in the DFT code, 2 runs (97 to 98 atoms): 315 to 336 s each on 8 vCPUs (AMD EPYC).", "PBEsol points that relax a cluster, with the search for lower states (first steps chosen on PET-MAD-S v1.6.0, corrected to them), in the DFT code, 3 runs (98 atoms): 636 to 684 s each on 32 vCPUs (AMD EPYC).", "r²SCAN+rVV10 points that relax a cluster, with the search for lower states (first steps chosen on PET-MAD-S v1.6.0, corrected to them), in the DFT code (98 atoms): 3,518 s on 32 vCPUs (AMD EPYC).", "RPBE points that relax a cluster, with the search for lower states (first steps chosen on PET-MAD-S v1.6.0, corrected to them), in the DFT code (98 atoms): 1,121 s on 32 vCPUs (AMD EPYC).", "PBEsol single points of a cluster lifted off its slab, with the search for lower states, in the DFT code (2 atoms): 24 s on 8 vCPUs (AMD EPYC).", "r²SCAN+rVV10 relaxation of a clean slab (96 atoms): 7,899 s on 16 vCPUs (AMD EPYC).", "PBEsol relaxation of a clean slab, 2 runs (96 atoms): 656 to 846 s each on 16 vCPUs (AMD EPYC).", "test of whether clusters break a slab's bonds, on the learned potential PET-MAD-S v1.6.0 (100 atoms): 127 s on 4 vCPUs (AMD EPYC).", "test of whether clusters break a slab's bonds, on the learned potential PET-OMat-S v1.0.0 (100 atoms): 88 s on 4 vCPUs (AMD EPYC).", "drawing of a cluster's random starts, 14 runs (97 to 102 atoms): 1 to 2 s each on 4 vCPUs (AMD EPYC).", "PBEsol points that relax a cluster (first steps chosen on PET-OMat-S v1.0.0, corrected to them), in the DFT code, 2 runs (97 atoms): 113 to 147 s each on 8 vCPUs (AMD EPYC).", "PBEsol points that relax a cluster, with the search for lower states, in the DFT code (97 atoms): 573 s on 32 vCPUs (AMD EPYC).", "PBEsol points that relax a cluster, with the search for lower states (first steps chosen on PET-OMat-S v1.0.0, corrected to them), in the DFT code, 2 runs (97 atoms): 586 to 664 s each on 32 vCPUs (AMD EPYC, Intel Xeon).", "r²SCAN+rVV10 points that relax a cluster, with the search for lower states, in the DFT code (97 atoms): 4,233 s on 32 vCPUs (AMD EPYC).", "RPBE relaxation of a clean slab, 2 runs (96 atoms): 694 to 1,090 s each on 16 vCPUs (AMD EPYC).", "RPBE points that relax a cluster, with the search for lower states, in the DFT code (97 atoms): 1,581 s on 32 vCPUs (AMD EPYC).", "PBEsol single point of a clean slab, with the search for lower states, in the DFT code (96 atoms): 674 s on 16 vCPUs (AMD EPYC).", "PBEsol states of a free atom in the DFT code (1 atoms): 13 s on 8 vCPUs (AMD EPYC).", "PBEsol relaxation of a bulk metal in the DFT code (1 atoms): 8 s on 8 vCPUs (AMD EPYC).", "r²SCAN+rVV10 single point of a clean slab, with the search for lower states, in the DFT code (96 atoms): 1,190 s on 32 vCPUs (AMD EPYC).", "r²SCAN+rVV10 states of a free atom in the DFT code (1 atoms): 32 s on 8 vCPUs (AMD EPYC).", "r²SCAN+rVV10 relaxation of a bulk metal in the DFT code (1 atoms): 11 s on 8 vCPUs (AMD EPYC).", "RPBE single point of a clean slab, with the search for lower states, in the DFT code (96 atoms): 895 s on 16 vCPUs (AMD EPYC).", "RPBE states of a free atom in the DFT code (1 atoms): 12 s on 8 vCPUs (AMD EPYC).", "RPBE relaxation of a bulk metal in the DFT code (1 atoms): 7 s on 8 vCPUs (AMD EPYC)."]}